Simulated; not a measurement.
{"formula": "Cs3TaF8", "space_group": "P6_3mc", "property": "effective masses", "method": {"name": "r²SCAN without spin–orbit coupling or phonons, as the bare bands' conductivity masses, averaged over each edge's carriers at 300 K", "program": "The DFT code and BoltzTraP2 26.3.1"}, "notes": ["A carrier's mass is the harmonic mean over directions.", "The distance to the next band is the least at one k-point, among the states within 0.1 eV of the edge.", "A density-of-states mass gives the effective density of states at 300 K, and can lie under the conductivity mass where a band isn't parabolic.", "Spin–orbit coupling on its heavy atoms can change the masses markedly.", "Values are capped at 50 mₑ. A heavier mass is only rough, and the interpolation's noise can make it far too light.", "Coordinates of k are in the reciprocal axes of the conventional cell.", "The remaining notes are on the crystal's structure and ground state.", "The gap of a halide in r²SCAN is typically 25 to 35% too narrow, by our tests."], "caution": "Some of these results are doubtful; see the notes after them.", "structure": {"cell": {"a": 8.96, "c": 6.942}, "sites": [["Cs", "6c", 0.1588, 0.8412, 0], ["Ta", "2b", "1/3", "2/3", 0.4956], ["F", "2a", 0, 0, 0.2532], ["F", "2b", "1/3", "2/3", 0.779], ["F", "6c", 0.2114, 0.7886, 0.5676], ["F", "6c", 0.4298, 0.5702, 0.3116]], "relaxed_in": "r²SCAN", "starting_structure": "a guess, made by putting other elements into another crystal's structure, and relaxing or resizing it with learned potentials"}, "values": {"electron_mass_mₑ": "over 50", "electron_masses_by_direction_mₑ": {"in the ab plane": "over 50", "along c": "over 50"}, "electron_density_of_states_mass_mₑ": 41, "effective_density_of_conduction_states_at_300_K_per_cm3": 6.6e+21, "conduction_bottom_at": "near k = (0, 0, 0.32)", "distance_to_the_next_conduction_band_eV": 0.0, "hole_mass_mₑ": 14, "hole_masses_by_direction_mₑ": {"in the ab plane": "over 50", "along c": 4.7}, "hole_density_of_states_mass_mₑ": 14, "effective_density_of_valence_states_at_300_K_per_cm3": 1.3e+21, "valence_top_at": "Γ", "distance_to_the_next_valence_band_eV": 0.06}, "ground_state": {"method": "r²SCAN", "program": "dft", "energy_above_hull_meV_per_atom": 0, "magnetic_order": "none"}, "notes_on_the_results": {"notes": ["The conduction band comes within 0.02 eV of its bottom at Γ too.", "Electrons, whose edge lies at a point near k = (0, 0, 0.32): 100 mₑ in the ab plane and 84 along c, with a harmonic mean of 94. Their band comes within 0.02 eV of that edge at Γ, where the gap counts as direct. Their density-of-states mass, with all bands and valleys, is 41.1 mₑ. Two bands meet at the edge, to within 5 meV.", "Holes, whose edge lies at Γ: 3300 mₑ in the ab plane and 4.70 along c, with a harmonic mean of 14.0. Their density-of-states mass, with all bands and valleys, is 14.1 mₑ. At the edge's own wavevector, the next band lies 0.16 eV lower. Among the states within 0.1 eV of the edge, that vertical distance falls to about 0.06 eV.", "The remaining notes are on the crystal's structure and ground state.", "Learned potentials relaxed some other structures of this formula and put them higher, and DFT didn't calculate them, so one may still be lower."], "on_the_method": {"known_error": "We have no test on bands as narrow as its electrons' and holes', whose masses depend strongly on the functional, and whose real carriers often hop as small polarons."}}, "run_times": {"this_property": ["r²SCAN single point with band energies, 5 runs (24 atoms, 36 k-points): from 12 s (bands at 20 k-points) to 2.1 min (bands at 320 k-points) on 16 vCPUs (Intel Xeon), summing to 4.9 min.", "r²SCAN single point with band energies (24 atoms, 36 k-points, bands at 1 k-point): 21 s on 4 vCPUs (Intel Xeon).", "BoltzTraP2, band interpolation and Boltzmann transport (24 atoms, 10 bands, 143 irreducible k-points): 4 s on 4 vCPUs (Intel Xeon).", "Together these used 81 vCPU-minutes."]}}